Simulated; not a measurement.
{"material": "amorphous Si₄₆La₄₃Al₁₁ oxide", "family": "silicate, aluminate and oxynitride glasses", "design": {"Al": 11, "Mg": 0, "Sr": 0, "La": 43, "Y": 0, "Sc": 0, "Ta": 0, "Ti": 0, "nitrogen": 0}, "nominal_atomic_percent": {"Si": 16.85, "La": 15.75, "Al": 4.03, "O": 63.37}, "method": "One small cell of this glass, which a learned potential quenched from the melt. r²SCAN in the DFT code relaxed the atoms without spin, in a cell whose volume the potential had set, and HSE06 was run on the result. A gap lies between a cell's highest filled and lowest empty levels at Γ, so tail and defect states count. The formation energy is from the elements' crystals and O₂ and N₂ molecules, with no correction. The quench is many orders of magnitude faster than any real melt's, and the glass has no hydrogen or pores, so a deposited film may be denser or lighter. This composition may crystallise or unmix when it is really melted.", "check_against_measurements": "None of these values has been checked against measurements.", "atoms_in_the_cell": {"Al": 3, "La": 13, "O": 52, "Si": 14}, "shows_crystalline_order": false, "formation_energy_ev_per_atom": -3.347, "r2scan_gap_ev": 4.508, "hse06_gap_ev": 5.746, "relaxation": {"converged": true, "steps": 8, "energy_change_ev": -0.131, "largest_force_left_ev_per_angstrom": 0.03}, "structure_from_the_learned_potential": {"cubic_cell_side_angstrom": 10.643, "positions_angstrom": {"Al": [[4.569, 3.204, 2.839], [5.913, 7.089, 8.218], [6.516, 7.492, 0.708]], "La": [[3.711, 9.781, 7.261], [4.283, 9.466, 3.13], [1.247, 3.846, 9.07], [10.216, 7.429, 7.888], [5.216, 4.548, 10.547], [8.841, 7.671, 4.055], [1.747, 9.967, 0.139], [1.548, 6.53, 1.843], [9.397, 3.428, 2.083], [6.272, 1.471, 5.158], [3.437, 5.931, 5.699], [2.075, 2.008, 4.831], [8.582, 0.534, 9.531]], "O": [[9.904, 9.917, 0.526], [2.262, 10.272, 4.249], [5.523, 8.934, 0.814], [8.191, 3.625, 6.447], [10.035, 1.537, 6.262], [1.743, 1.917, 0.03], [3.984, 3.399, 8.875], [10.189, 6.362, 5.703], [6.353, 0.468, 2.866], [0.017, 7.417, 0.336], [1.717, 5.911, 7.89], [1.062, 2.379, 2.652], [9.687, 5.243, 8.78], [7.214, 3.947, 8.797], [4.022, 10.14, 9.496], [2.018, 8.284, 8.899], [5.581, 3.659, 6.7], [0.563, 8.175, 3.675], [0.165, 9.612, 5.808], [4.927, 4.67, 3.735], [7.141, 6.213, 3.941], [8.141, 8.537, 6.115], [3.314, 3.534, 1.652], [8.143, 7.909, 1.311], [10.551, 3.755, 5.172], [2.607, 8.475, 1.657], [6.135, 0.736, 0.117], [4.135, 6.924, 7.96], [1.784, 0.725, 6.887], [8.467, 2.378, 4.219], [6.73, 5.949, 7.146], [4.615, 7.188, 3.951], [3.831, 0.231, 1.296], [4.447, 1.414, 6.929], [10.02, 5.533, 3.222], [10.411, 10.407, 8.312], [0.908, 4.213, 0.808], [5.744, 9.811, 5.499], [8.224, 1.601, 1.189], [5.94, 2.861, 1.768], [2.978, 5.951, 10.213], [7.426, 0.321, 7.136], [6.066, 8.755, 7.801], [2.411, 8.16, 5.73], [8.241, 4.512, 0.407], [6.197, 6.637, 9.858], [5.728, 6.237, 1.716], [1.743, 5.376, 4.27], [8.701, 8.432, 9.424], [9.57, 2.769, 9.441], [2.924, 3.586, 6.507], [4.232, 2.01, 4.037]], "Si": [[9.36, 8.385, 0.281], [1.368, 9.015, 4.798], [2.717, 6.809, 8.852], [6.945, 9.487, 6.626], [0.247, 0.245, 6.872], [6.963, 4.371, 7.229], [0.164, 5.317, 4.639], [9.271, 2.793, 5.536], [4.183, 2.948, 7.336], [6.679, 1.382, 1.581], [1.82, 2.909, 1.312], [5.666, 6.088, 3.352], [4.871, 10.306, 0.194], [8.725, 4.178, 9.55]]}}, "structure_relaxed_by_dft": {"cubic_cell_side_angstrom": 10.643, "positions_angstrom": {"Al": [[4.542, 3.199, 2.803], [5.904, 7.088, 8.224], [6.528, 7.5, 0.7]], "La": [[3.699, 9.763, 7.269], [4.304, 9.469, 3.093], [1.186, 3.816, 9.048], [10.209, 7.473, 7.887], [5.175, 4.562, 10.542], [8.854, 7.663, 4.043], [1.719, 9.931, 0.18], [1.567, 6.526, 1.846], [9.394, 3.432, 2.106], [6.297, 1.437, 5.129], [3.437, 5.956, 5.722], [2.096, 1.984, 4.838], [8.557, 0.54, 9.509]], "O": [[9.824, 9.961, 0.49], [2.326, 10.243, 4.277], [5.545, 8.954, 0.777], [8.251, 3.695, 6.494], [10.006, 1.573, 6.358], [1.75, 1.942, 0.006], [4.06, 3.363, 8.842], [10.197, 6.374, 5.717], [6.354, 0.471, 2.838], [0.047, 7.527, 0.421], [1.726, 5.896, 7.907], [1.086, 2.375, 2.641], [9.69, 5.26, 8.818], [7.207, 3.981, 8.823], [4.013, 10.131, 9.484], [2.006, 8.264, 8.934], [5.664, 3.55, 6.684], [0.611, 8.16, 3.657], [0.142, 9.688, 5.715], [4.93, 4.661, 3.695], [7.134, 6.226, 3.905], [8.172, 8.516, 6.144], [3.29, 3.58, 1.621], [8.139, 7.924, 1.36], [10.598, 3.756, 5.225], [2.64, 8.483, 1.657], [6.147, 0.736, 0.077], [4.121, 6.944, 7.967], [1.744, 0.723, 6.933], [8.493, 2.388, 4.28], [6.64, 5.919, 7.132], [4.613, 7.18, 3.975], [3.845, 0.243, 1.284], [4.407, 1.371, 6.855], [10.035, 5.517, 3.256], [10.349, 10.281, 8.254], [0.873, 4.214, 0.794], [5.793, 9.79, 5.457], [8.215, 1.632, 1.188], [5.907, 2.847, 1.73], [3.002, 5.939, 10.217], [7.426, 0.303, 7.129], [6.067, 8.751, 7.788], [2.347, 8.157, 5.797], [8.263, 4.544, 0.435], [6.201, 6.624, 9.856], [5.687, 6.275, 1.705], [1.753, 5.374, 4.31], [8.668, 8.357, 9.457], [9.543, 2.785, 9.442], [3.003, 3.594, 6.464], [4.213, 2.0, 3.997]], "Si": [[9.331, 8.406, 0.307], [1.37, 9.011, 4.792], [2.714, 6.795, 8.867], [6.964, 9.468, 6.619], [0.21, 0.232, 6.865], [6.974, 4.359, 7.244], [0.175, 5.321, 4.67], [9.295, 2.828, 5.591], [4.225, 2.911, 7.307], [6.673, 1.385, 1.548], [1.802, 2.924, 1.291], [5.655, 6.09, 3.336], [4.875, 10.32, 0.174], [8.716, 4.203, 9.578]]}}, "run_times": ["a learned potential's quench at 7 K/ps in LAMMPS, 4 melts to a run, 4 runs (396 to 404 atoms): 4,003 to 4,147 s each on 4 vCPUs (AMD EPYC).", "a learned potential's quench of 6 small cells in LAMMPS (82 atoms): 190 s on 4 vCPUs (AMD EPYC).", "r²SCAN relaxation, 6 runs (79 to 82 atoms): 43 to 82 s each on 16 vCPUs (AMD EPYC, Intel Xeon).", "r²SCAN single point, 6 runs (79 to 82 atoms): 8 to 16 s each on 16 vCPUs (AMD EPYC, Intel Xeon).", "HSE06 single point, 6 runs (79 to 82 atoms): 15 to 34 s each on 16 vCPUs (AMD EPYC, Intel Xeon)."]}